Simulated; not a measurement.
{"material": "Pnma Sn₂S₃(001) on Fm-3m MgS(100)", "family": "junctions of semiconductors and insulators", "design": {"substrate": "MgS", "film": "Sn2S3", "fit": 1}, "method": "One abrupt interface between two stoichiometric slabs in vacuum, at 0 K, with the film strained to the substrate. Indices are on the axes of each space group's standard setting. Each crystal was relaxed beforehand in r²SCAN+rVV10 in VASP. The learned potential PET-MAD ranked its faces and endings, and with D3 chose the arrangement, and but for magnetic metals and some other magnets set the film's thinning and inner displacements and each slab's far face, which DFT holds as they are. r²SCAN+rVV10 in our DFT code (PAW, 480 eV, dipole correction) relaxed up to 6 Å on each side of the interface, and the same atoms of each slab alone, for up to three pairs of endings. The values are those of the pair with the highest work of separation less the cost of its two cuts, which is the potential's less what the bare slabs gain in DFT. Band edges are those of the unstrained bulk crystals in HSE06, plus any spin–orbit shift from r²SCAN in VASP, lined up by the atoms' potentials in each slab's middle, and followed to the interface along any field there.", "check_against_measurements": {"summary": "The valence offsets were compared with published measurements on 103 pairs, whatever face was measured, and the conduction offsets on 40, many of them derived from measured gaps. They were 0.91 and 0.93 eV off (root mean square). Half of the valence offsets were within 0.38 eV, but 19 missed by over 1 eV, and the worst by 3.9 eV. Sorted afterwards, those with a face that is said to be made neutral by a partly filled plane, or with a warning of a field, did no better than predicting no change, and those with a gap of over 6 eV were about 1.2 eV off. The work and the dipole are unchecked. About a fifth of the library was added after this comparison: most of its magnets, ordered alloys and semimetals, every crystal of over 24 atoms, and those with Pr, Nd or a noble gas.", "properties": {"valence offset": {"bar": "missed, with a mean error in a change of 0.92 eV, against a bar of 0.35 and 1.76 for predicting no change", "least_change_taken_as_resolved": "0.95 eV"}, "conduction offset": {"bar": "missed, with a mean error in a change of 0.70 eV, against a bar of 0.35 and 1.42 for predicting no change", "least_change_taken_as_resolved": "0.95 eV"}}}, "known_limit": "Our DFT code often warns that a k-mesh, which is shifted off Γ, lacks the crystal's symmetry. For 107 bulk crystals with that warning, the HSE06 gaps were within 0.1 eV of VASP's. Its effect on the slabs is untested.", "warnings": ["Nothing tests how far the two crystals would react in time, or whether this interface could be grown. Other faces, endings or oxygen contents can give very different values."], "substrate": {"formula": "MgS", "space_group": "Fm-3m", "lattice_lengths_A": [5.18, 5.18, 5.18], "face": "(100)", "cells_in_the_ending": 1, "outer_planes_before_relaxing": "MgS, MgS at 2.6 Å", "on_the_relaxed_bare_face": "each element's outermost atom lies at a depth of 0.0 Å for S and 0.2 Å for Mg", "hse06_gap_eV": 3.83, "r2scan_rvv10_gap_without_spin_orbit_coupling_eV": 3.46, "spin_orbit_coupling_included": false, "bare_ionisation_energy_eV": 6.0, "bare_electron_affinity_eV": 2.16}, "film": {"formula": "Sn2S3", "space_group": "Pnma", "lattice_lengths_A": [8.954, 3.755, 14.103], "face": "(001)", "cells_in_the_ending": 1, "outer_planes_before_relaxing": "S, Sn at 0.6 Å, S at 1.5 Å, Sn at 2.3 Å", "on_the_relaxed_bare_face": "each element's outermost atom lies at a depth of 0.0 Å for S and 0.7 Å for Sn", "note": "The lattice lengths are the unstrained crystal's, and the bare levels the strained film's.", "hse06_gap_eV": 1.22, "r2scan_rvv10_gap_without_spin_orbit_coupling_eV": 0.81, "spin_orbit_coupling_included": true, "bare_ionisation_energy_eV": 5.57, "bare_electron_affinity_eV": 4.35}, "fit": "2 cells of Sn₂S₃(001) on 5 of MgS(100), with [010] along [011], in 67.1 Å² and 150 atoms; the film is strained by +2.3% and −2.5% in the plane and +0.4% along its normal", "values": {"valence_offset_eV": 0.67, "conduction_offset_eV": -1.94, "work_of_separation_J_per_m2": 0.36, "shortest_distance_across_A": 2.66, "interface_dipole_eV": 0.25, "alignment": "straddling (type I), with the lower conduction edge in Sn₂S₃ and the higher valence edge in Sn₂S₃"}, "standard_errors": {}, "definitions": {"valence_offset_eV": "The film's valence edge less the substrate's.", "conduction_offset_eV": "The film's conduction edge less the substrate's.", "work_of_separation_J_per_m2": "The energy to part the interface into two relaxed slabs, with the film still strained.", "shortest_distance_across_A": "The shortest distance between an atom of the substrate and one of the film.", "interface_dipole_eV": "How far joining raises the film's levels against the substrate's, from where a common vacuum level puts them."}, "search": ["the learned potential PET-MAD, with D3's dispersion, relaxed 32 placings, and has a work of separation of 0.39 J/m² for this one", "MgS ends, before relaxing and in one cell of its face, in MgS, MgS at 2.6 Å", "Sn₂S₃ ends, before relaxing and in one cell of its face, in S, Sn at 0.6 Å, S at 1.5 Å, Sn at 2.3 Å"], "other_endings": [], "bonding": "shortest distance across 2.66 Å (S–Mg, the film's atom first); contacts within 1.17 times their covalent radii and 0.7 Å of both atoms' shortest: S–Mg 3.0 per nm² at 2.66 Å", "structure": {"cell_A": [[3.663, 0.0, 0.0], [0.0, 18.315, 0.0], [0.0, 0.0, 60.48]], "symbols": "Mg S Mg S Mg S Mg S Mg S Mg S Mg S Mg S Mg S Mg S Mg S Mg S Mg S Mg S Mg S Mg S Mg S Mg S Mg S Mg S Mg S Mg S Mg S Mg S Mg S Mg S Mg S Mg S Mg S Mg S Mg S Mg S Mg S Mg S Mg S S Sn S Sn S S Sn S Sn S S Sn S Sn S S Sn S Sn S S Sn S Sn S S Sn S Sn S S Sn S Sn S S Sn S Sn S S Sn S Sn S S Sn S Sn S S Sn S Sn S S Sn S Sn S S Sn S Sn S S Sn S Sn S S Sn S Sn S S Sn S Sn S", "substrate_atoms": 70, "positions_from_the_learned_potential_A": [[3.66, 3.66, 7.67], [1.83, 1.83, 7.49], [1.83, 1.83, 10.1], [3.66, 3.66, 10.18], [0.0, 0.0, 12.74], [1.83, 1.83, 12.74], [1.83, 1.83, 15.33], [3.66, 0.0, 15.33], [0.0, 0.0, 17.92], [1.83, 1.83, 17.92], [1.83, 1.86, 20.59], [0.0, 0.01, 20.51], [0.0, 18.31, 23.03], [1.83, 1.84, 23.24], [3.66, 7.32, 7.67], [1.83, 5.49, 7.49], [1.83, 5.49, 10.1], [3.66, 7.32, 10.18], [0.0, 3.66, 12.74], [1.83, 5.49, 12.74], [1.83, 5.49, 15.33], [3.66, 3.66, 15.33], [0.0, 3.66, 17.92], [1.83, 5.49, 17.92], [1.83, 5.5, 20.54], [0.0, 3.66, 20.53], [0.0, 3.77, 23.13], [1.84, 5.58, 23.06], [3.66, 10.99, 7.67], [1.83, 9.15, 7.49], [1.83, 9.16, 10.1], [3.66, 10.99, 10.18], [0.0, 7.33, 12.74], [1.83, 9.16, 12.74], [1.83, 9.16, 15.33], [3.66, 7.33, 15.33], [0.0, 7.33, 17.92], [1.83, 9.16, 17.92], [1.83, 9.14, 20.54], [0.0, 7.35, 20.46], [0.0, 7.34, 22.98], [1.83, 9.16, 23.16], [3.66, 14.65, 7.67], [1.83, 12.82, 7.49], [1.83, 12.82, 10.1], [3.66, 14.65, 10.18], [0.0, 10.99, 12.74], [1.83, 12.82, 12.74], [1.83, 12.82, 15.33], [3.66, 10.99, 15.33], [0.0, 10.99, 17.92], [1.83, 12.82, 17.92], [1.83, 12.83, 20.52], [0.0, 10.98, 20.44], [0.0, 10.92, 22.9], [1.83, 12.72, 23.09], [3.66, 18.31, 7.67], [1.83, 16.48, 7.49], [1.83, 16.48, 10.1], [3.66, 18.31, 10.18], [0.0, 14.65, 12.74], [1.83, 16.48, 12.74], [1.83, 16.48, 15.33], [3.66, 14.65, 15.33], [0.0, 14.65, 17.92], [1.83, 16.48, 17.92], [1.83, 16.48, 20.6], [0.0, 14.65, 20.53], [0.0, 14.67, 23.13], [1.83, 16.5, 23.19], [0.0, 9.12, 52.99], [1.84, 7.42, 52.27], [1.84, 11.95, 51.49], [0.01, 10.3, 50.76], [0.01, 14.75, 49.97], [1.84, 8.67, 49.96], [1.84, 13.15, 49.21], [0.0, 11.5, 48.45], [0.0, 16.01, 47.57], [1.84, 14.26, 46.93], [1.84, 9.68, 45.9], [0.01, 11.43, 45.26], [0.02, 16.08, 44.38], [1.85, 8.57, 43.62], [1.85, 13.2, 42.92], [0.02, 10.15, 42.82], [0.02, 14.78, 42.12], [1.85, 7.27, 41.36], [1.85, 11.91, 40.49], [0.02, 13.65, 39.84], [0.02, 9.08, 38.82], [1.85, 7.33, 38.18], [1.84, 11.84, 37.3], [0.01, 10.19, 36.54], [0.01, 14.72, 35.84], [1.84, 8.61, 35.75], [1.84, 13.14, 35.04], [0.01, 11.49, 34.28], [0.0, 16.01, 33.41], [1.84, 14.26, 32.77], [1.84, 9.68, 31.74], [0.01, 11.43, 31.1], [0.01, 16.08, 30.27], [1.84, 8.56, 29.42], [1.84, 13.28, 28.63], [0.01, 10.14, 28.64], [0.01, 14.95, 27.99], [1.84, 7.22, 27.11], [1.84, 12.16, 26.16], [0.01, 13.95, 25.68], [0.0, 18.28, 52.99], [1.84, 16.57, 52.27], [1.84, 2.79, 51.49], [0.01, 1.15, 50.76], [0.01, 5.6, 49.97], [1.84, 17.83, 49.96], [1.84, 3.99, 49.21], [0.0, 2.34, 48.45], [0.0, 6.85, 47.57], [1.84, 5.11, 46.93], [1.84, 0.52, 45.9], [0.01, 2.27, 45.26], [0.02, 6.92, 44.38], [1.85, 17.73, 43.62], [1.85, 4.04, 42.92], [0.02, 0.99, 42.82], [0.02, 5.62, 42.12], [1.85, 16.43, 41.36], [1.85, 2.76, 40.49], [0.02, 4.5, 39.84], [0.02, 18.23, 38.82], [1.85, 16.49, 38.18], [1.84, 2.68, 37.3], [0.01, 1.03, 36.54], [0.01, 5.56, 35.84], [1.84, 17.77, 35.75], [1.84, 3.98, 35.04], [0.01, 2.33, 34.28], [0.0, 6.85, 33.41], [1.84, 5.11, 32.77], [1.84, 0.52, 31.74], [0.01, 2.27, 31.1], [0.01, 6.91, 30.18], [1.84, 17.74, 29.5], [1.84, 4.02, 28.74], [0.01, 1.02, 28.73], [0.01, 5.61, 27.91], [1.84, 16.61, 27.22], [1.84, 2.47, 26.48], [0.01, 4.15, 25.74]], "relaxed_positions_A": [[3.66, 3.66, 7.67], [1.83, 1.83, 7.49], [1.83, 1.83, 10.1], [3.66, 3.66, 10.18], [0.0, 0.0, 12.74], [1.83, 1.83, 12.74], [1.83, 1.83, 15.33], [3.66, 0.0, 15.33], [0.0, 0.0, 17.92], [1.83, 1.83, 17.92], [1.83, 1.86, 20.58], [0.0, 0.02, 20.53], [0.0, 18.31, 23.05], [1.83, 1.84, 23.29], [3.66, 7.32, 7.67], [1.83, 5.49, 7.49], [1.83, 5.49, 10.1], [3.66, 7.32, 10.18], [0.0, 3.66, 12.74], [1.83, 5.49, 12.74], [1.83, 5.49, 15.33], [3.66, 3.66, 15.33], [0.0, 3.66, 17.92], [1.83, 5.49, 17.92], [1.83, 5.5, 20.54], [0.0, 3.65, 20.54], [0.0, 3.78, 23.13], [1.83, 5.58, 23.08], [3.66, 10.99, 7.67], [1.83, 9.15, 7.49], [1.83, 9.16, 10.1], [3.66, 10.99, 10.18], [0.0, 7.33, 12.74], [1.83, 9.16, 12.74], [1.83, 9.16, 15.33], [3.66, 7.33, 15.33], [0.0, 7.33, 17.92], [1.83, 9.16, 17.92], [1.83, 9.14, 20.52], [0.0, 7.35, 20.46], [0.0, 7.34, 22.98], [1.83, 9.16, 23.17], [3.66, 14.65, 7.67], [1.83, 12.82, 7.49], [1.83, 12.82, 10.1], [3.66, 14.65, 10.18], [0.0, 10.99, 12.74], [1.83, 12.82, 12.74], [1.83, 12.82, 15.33], [3.66, 10.99, 15.33], [0.0, 10.99, 17.92], [1.83, 12.82, 17.92], [1.83, 12.82, 20.51], [0.0, 10.99, 20.45], [0.0, 10.91, 22.91], [1.83, 12.72, 23.12], [3.66, 18.31, 7.67], [1.83, 16.48, 7.49], [1.83, 16.48, 10.1], [3.66, 18.31, 10.18], [0.0, 14.65, 12.74], [1.83, 16.48, 12.74], [1.83, 16.48, 15.33], [3.66, 14.65, 15.33], [0.0, 14.65, 17.92], [1.83, 16.48, 17.92], [1.83, 16.48, 20.6], [0.0, 14.64, 20.55], [0.0, 14.68, 23.14], [1.83, 16.5, 23.2], [0.0, 9.09, 53.05], [1.84, 7.38, 52.33], [1.84, 11.91, 51.55], [0.0, 10.27, 50.81], [0.0, 14.72, 50.03], [1.83, 8.63, 50.02], [1.83, 13.12, 49.27], [0.0, 11.46, 48.51], [0.0, 15.97, 47.63], [1.83, 14.23, 46.99], [1.84, 9.65, 45.96], [0.01, 11.39, 45.32], [0.01, 16.04, 44.44], [1.85, 8.53, 43.68], [1.85, 13.16, 42.98], [0.02, 10.11, 42.88], [0.02, 14.74, 42.18], [1.85, 7.23, 41.42], [1.85, 11.88, 40.55], [0.02, 13.62, 39.9], [0.01, 9.04, 38.88], [1.84, 7.29, 38.24], [1.84, 11.8, 37.36], [0.01, 10.16, 36.6], [0.0, 14.68, 35.9], [1.84, 8.58, 35.8], [1.84, 13.1, 35.1], [0.0, 11.45, 34.34], [0.0, 15.97, 33.47], [1.83, 14.23, 32.83], [1.84, 9.65, 31.8], [0.01, 11.39, 31.16], [0.01, 16.07, 30.34], [1.84, 8.51, 29.49], [1.84, 13.25, 28.68], [0.01, 10.09, 28.7], [0.0, 14.91, 28.07], [1.83, 7.18, 27.18], [1.84, 12.2, 26.11], [0.0, 13.99, 25.71], [0.0, 18.24, 53.05], [1.84, 16.54, 52.33], [1.84, 2.75, 51.55], [0.0, 1.11, 50.81], [0.0, 5.56, 50.03], [1.83, 17.79, 50.02], [1.83, 3.96, 49.27], [0.0, 2.3, 48.51], [0.0, 6.81, 47.63], [1.83, 5.07, 46.99], [1.84, 0.49, 45.96], [0.01, 2.23, 45.32], [0.01, 6.89, 44.44], [1.85, 17.69, 43.68], [1.85, 4.01, 42.98], [0.02, 0.96, 42.88], [0.02, 5.58, 42.18], [1.85, 16.39, 41.42], [1.85, 2.72, 40.55], [0.02, 4.46, 39.9], [0.01, 18.2, 38.88], [1.84, 16.45, 38.24], [1.84, 2.64, 37.36], [0.01, 1.0, 36.6], [0.0, 5.52, 35.9], [1.84, 17.73, 35.8], [1.84, 3.95, 35.1], [0.0, 2.3, 34.34], [0.0, 6.81, 33.47], [1.83, 5.07, 32.83], [1.84, 0.49, 31.8], [0.01, 2.23, 31.16], [0.01, 6.86, 30.25], [1.84, 17.72, 29.55], [1.83, 3.99, 28.79], [0.01, 1.0, 28.78], [0.0, 5.56, 27.99], [1.84, 16.57, 27.29], [1.84, 2.44, 26.46], [0.0, 4.14, 25.77]], "largest_force_eV_per_A": 0.034}, "run_times": ["structure search with the learned potential PET-MAD and D3 (150 atoms): 280 s on 16 vCPUs (AMD EPYC).", "r²SCAN+rVV10 potentials and edges of a bulk crystal in our DFT code, 2 runs (2 to 20 atoms): 3 to 20 s each on 16 vCPUs (AMD EPYC).", "HSE06 band edges of a bulk crystal in our DFT code (2 atoms): 4 s on 16 vCPUs (AMD EPYC).", "HSE06 band edges of a bulk crystal in our DFT code (20 atoms): 7 s on 60 vCPUs (AMD EPYC).", "r²SCAN+rVV10 relaxation of a slab in our DFT code, 3 runs (70 to 150 atoms): 33 to 629 s each on 16 vCPUs (AMD EPYC, Intel Xeon).", "r²SCAN+rVV10 single point of a slab in our DFT code, 3 runs (70 to 150 atoms): 18 to 156 s each on 16 vCPUs (AMD EPYC)."]}